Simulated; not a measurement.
{"series": "Selective deposition: Hf(NMe₂)₄ [tetrakis(dimethylamido)hafnium] on a layer of PhNMe₂ [N,N-dimethylaniline] on each surface", "what_changes": "the surface", "about": "These values are gathered from the members' own records, and the series may have further members that aren't given here. A pair of members is compared in the methods that have both. The methods disagree on it if two put it in opposite orders, each by more than any stated margin, and it's otherwise too close to tell if one is within that margin. Signs are counted likewise. A percentage is null where the mean size is within the margin. Agreement between methods doesn't show that they're right.", "quantities": [{"quantity": "the whole precursor's adsorption energy on the full layer, in eV", "methods_and_checks": ["Plane-wave PAW DFT on slabs in the DFT code. Learned potentials proposed the structures, r²SCAN+rVV10 converged them, and any other method is a single point on those. Energies have no zero-point terms. Each member has the fastest of its searched reactions, by transition-state theory at 250 °C and 10 Pa, so the sort can change along the series. A product can fall back until its by-product leaves, or until a further step uses it up, which is assumed to take a second. An H atom that splits off an arriving molecule on a metal is assumed not to return. The layer is one packing in a small periodic cell, on an ideal slab, and a missing molecule repeats in every cell. A real layer has a range of gaps, and boundaries and dirt, and can spread aside to make room. A co-reactant can also change it, as by hydrolysing a silane's remaining ligands. So these numbers don't say whether a real film grows. No barrier in a layer has been checked against a measurement. Forty cases on layers were searched again, from another seed and with twice the effort. In r²SCAN+rVV10, 76 bound states moved by 0.06 eV on average (5% of the binding), and three were lower by 0.2 to 0.9 eV. 126 reactions' tops moved by 0.15 eV (13% of their mean distance from the gas's level): 12 were lower by 0.2 to 1.3 eV, and 14 higher by 0.2 to 1.0. So the fastest rate at 250 °C moved over a hundredfold on 17 of 75 faces. Both searches share their potentials and their rules for sites, and can miss the same path. These are calculated steps on ideal slabs, and no forecast of whether or where a film grows, even where the methods agree. A rule that we built on such steps called 22 of 50 published cases of selective deposition rightly (44%), where always saying “no selectivity” gets 25."], "members": [{"member": "bare Ru(0001)", "r²SCAN+rVV10": -0.93, "rev-vdW-DF2": -0.77, "optB88-vdW": -1.05}, {"member": "bare W(110)", "r²SCAN+rVV10": -0.91, "rev-vdW-DF2": -0.76, "optB88-vdW": -1.05}], "agreement": {"margin": 0.1, "all methods": {"on_each_member's_sign": {"agree": 2, "disagree": 0}, "on_each_pair's_order": {"agree": 0, "disagree": 0, "too_close_to_tell": 1}}, "rev-vdW-DF2 against r²SCAN+rVV10": {"on_each_member's_sign": {"agree": 2, "disagree": 0}, "on_each_pair's_order": {"agree": 0, "disagree": 0, "too_close_to_tell": 1}, "mean_difference": 0.155, "mean_absolute_difference_as_percent_of_the_mean_size": 16.8, "mean_absolute_difference_in_changes_between_members_as_percent_of_their_mean_size": null}, "optB88-vdW against r²SCAN+rVV10": {"on_each_member's_sign": {"agree": 2, "disagree": 0}, "on_each_pair's_order": {"agree": 0, "disagree": 0, "too_close_to_tell": 1}, "mean_difference": -0.13, "mean_absolute_difference_as_percent_of_the_mean_size": 14.1, "mean_absolute_difference_in_changes_between_members_as_percent_of_their_mean_size": null}}}, {"quantity": "the energy of the fastest reaction's top on the full layer, from the reactants, in eV", "methods_and_checks": ["Plane-wave PAW DFT on slabs in the DFT code. Learned potentials proposed the structures, r²SCAN+rVV10 converged them, and any other method is a single point on those. Energies have no zero-point terms. Each member has the fastest of its searched reactions, by transition-state theory at 250 °C and 10 Pa, so the sort can change along the series. A product can fall back until its by-product leaves, or until a further step uses it up, which is assumed to take a second. An H atom that splits off an arriving molecule on a metal is assumed not to return. The layer is one packing in a small periodic cell, on an ideal slab, and a missing molecule repeats in every cell. A real layer has a range of gaps, and boundaries and dirt, and can spread aside to make room. A co-reactant can also change it, as by hydrolysing a silane's remaining ligands. So these numbers don't say whether a real film grows. No barrier in a layer has been checked against a measurement. Forty cases on layers were searched again, from another seed and with twice the effort. In r²SCAN+rVV10, 76 bound states moved by 0.06 eV on average (5% of the binding), and three were lower by 0.2 to 0.9 eV. 126 reactions' tops moved by 0.15 eV (13% of their mean distance from the gas's level): 12 were lower by 0.2 to 1.3 eV, and 14 higher by 0.2 to 1.0. So the fastest rate at 250 °C moved over a hundredfold on 17 of 75 faces. Both searches share their potentials and their rules for sites, and can miss the same path. These are calculated steps on ideal slabs, and no forecast of whether or where a film grows, even where the methods agree. A rule that we built on such steps called 22 of 50 published cases of selective deposition rightly (44%), where always saying “no selectivity” gets 25."], "members": [{"member": "bare Ru(0001)", "note": "Hf(NMe₂)₄ → C₈H₂₃HfN₄* + H*, by C–H scission. Somewhere on its path inhibitors have moved across the face, with no barrier calculated for that.", "r²SCAN+rVV10": 0.52, "rev-vdW-DF2": 0.78, "optB88-vdW": 0.6}, {"member": "bare W(110)", "note": "Hf(NMe₂)₄ → C₈H₂₃HfN₄* + H*, by C–H scission.", "r²SCAN+rVV10": 0.46, "rev-vdW-DF2": 0.72, "optB88-vdW": 0.45}], "agreement": {"margin": 0.1, "all methods": {"on_each_member's_sign": {"agree": 2, "disagree": 0}, "on_each_pair's_order": {"agree": 0, "disagree": 0, "too_close_to_tell": 1}}, "rev-vdW-DF2 against r²SCAN+rVV10": {"on_each_member's_sign": {"agree": 2, "disagree": 0}, "on_each_pair's_order": {"agree": 0, "disagree": 0, "too_close_to_tell": 1}, "mean_difference": 0.26, "mean_absolute_difference_as_percent_of_the_mean_size": 53.1, "mean_absolute_difference_in_changes_between_members_as_percent_of_their_mean_size": null}, "optB88-vdW against r²SCAN+rVV10": {"on_each_member's_sign": {"agree": 2, "disagree": 0}, "on_each_pair's_order": {"agree": 0, "disagree": 0, "too_close_to_tell": 1}, "mean_difference": 0.035, "mean_absolute_difference_as_percent_of_the_mean_size": 9.2, "mean_absolute_difference_in_changes_between_members_as_percent_of_their_mean_size": null}}}, {"quantity": "the whole precursor's adsorption energy on the layer with one molecule missing, in eV", "methods_and_checks": ["Plane-wave PAW DFT on slabs in the DFT code. Learned potentials proposed the structures, r²SCAN+rVV10 converged them, and any other method is a single point on those. Energies have no zero-point terms. Each member has the fastest of its searched reactions, by transition-state theory at 250 °C and 10 Pa, so the sort can change along the series. A product can fall back until its by-product leaves, or until a further step uses it up, which is assumed to take a second. An H atom that splits off an arriving molecule on a metal is assumed not to return. The layer is one packing in a small periodic cell, on an ideal slab, and a missing molecule repeats in every cell. A real layer has a range of gaps, and boundaries and dirt, and can spread aside to make room. A co-reactant can also change it, as by hydrolysing a silane's remaining ligands. So these numbers don't say whether a real film grows. No barrier in a layer has been checked against a measurement. Forty cases on layers were searched again, from another seed and with twice the effort. In r²SCAN+rVV10, 76 bound states moved by 0.06 eV on average (5% of the binding), and three were lower by 0.2 to 0.9 eV. 126 reactions' tops moved by 0.15 eV (13% of their mean distance from the gas's level): 12 were lower by 0.2 to 1.3 eV, and 14 higher by 0.2 to 1.0. So the fastest rate at 250 °C moved over a hundredfold on 17 of 75 faces. Both searches share their potentials and their rules for sites, and can miss the same path. These are calculated steps on ideal slabs, and no forecast of whether or where a film grows, even where the methods agree. A rule that we built on such steps called 22 of 50 published cases of selective deposition rightly (44%), where always saying “no selectivity” gets 25."], "members": [{"member": "bare Ru(0001)", "r²SCAN+rVV10": -2.49, "rev-vdW-DF2": -1.85, "optB88-vdW": -1.99}, {"member": "bare W(110)", "r²SCAN+rVV10": -1.27, "rev-vdW-DF2": -0.79, "optB88-vdW": -0.92}], "agreement": {"margin": 0.1, "all methods": {"on_each_member's_sign": {"agree": 2, "disagree": 0}, "on_each_pair's_order": {"agree": 1, "disagree": 0}}, "rev-vdW-DF2 against r²SCAN+rVV10": {"on_each_member's_sign": {"agree": 2, "disagree": 0}, "on_each_pair's_order": {"agree": 1, "disagree": 0}, "mean_difference": 0.56, "mean_absolute_difference_as_percent_of_the_mean_size": 29.8, "mean_absolute_difference_in_changes_between_members_as_percent_of_their_mean_size": 13.1}, "optB88-vdW against r²SCAN+rVV10": {"on_each_member's_sign": {"agree": 2, "disagree": 0}, "on_each_pair's_order": {"agree": 1, "disagree": 0}, "mean_difference": 0.425, "mean_absolute_difference_as_percent_of_the_mean_size": 22.6, "mean_absolute_difference_in_changes_between_members_as_percent_of_their_mean_size": 12.3}}}, {"quantity": "the energy of the fastest reaction's top on the layer with one molecule missing, from the reactants, in eV", "methods_and_checks": ["Plane-wave PAW DFT on slabs in the DFT code. Learned potentials proposed the structures, r²SCAN+rVV10 converged them, and any other method is a single point on those. Energies have no zero-point terms. Each member has the fastest of its searched reactions, by transition-state theory at 250 °C and 10 Pa, so the sort can change along the series. A product can fall back until its by-product leaves, or until a further step uses it up, which is assumed to take a second. An H atom that splits off an arriving molecule on a metal is assumed not to return. The layer is one packing in a small periodic cell, on an ideal slab, and a missing molecule repeats in every cell. A real layer has a range of gaps, and boundaries and dirt, and can spread aside to make room. A co-reactant can also change it, as by hydrolysing a silane's remaining ligands. So these numbers don't say whether a real film grows. No barrier in a layer has been checked against a measurement. Forty cases on layers were searched again, from another seed and with twice the effort. In r²SCAN+rVV10, 76 bound states moved by 0.06 eV on average (5% of the binding), and three were lower by 0.2 to 0.9 eV. 126 reactions' tops moved by 0.15 eV (13% of their mean distance from the gas's level): 12 were lower by 0.2 to 1.3 eV, and 14 higher by 0.2 to 1.0. So the fastest rate at 250 °C moved over a hundredfold on 17 of 75 faces. Both searches share their potentials and their rules for sites, and can miss the same path. These are calculated steps on ideal slabs, and no forecast of whether or where a film grows, even where the methods agree. A rule that we built on such steps called 22 of 50 published cases of selective deposition rightly (44%), where always saying “no selectivity” gets 25."], "members": [{"member": "bare Ru(0001)", "note": "Hf(NMe₂)₄ → C₈H₂₃HfN₄* + H*, by C–H scission.", "r²SCAN+rVV10": -2.11, "rev-vdW-DF2": -1.49, "optB88-vdW": -1.53}, {"member": "bare W(110)", "note": "Hf(NMe₂)₄ → C₈H₂₃HfN₄* + H*, by C–H scission.", "r²SCAN+rVV10": -0.85, "rev-vdW-DF2": -0.34, "optB88-vdW": -0.35}], "agreement": {"margin": 0.1, "all methods": {"on_each_member's_sign": {"agree": 2, "disagree": 0}, "on_each_pair's_order": {"agree": 1, "disagree": 0}}, "rev-vdW-DF2 against r²SCAN+rVV10": {"on_each_member's_sign": {"agree": 2, "disagree": 0}, "on_each_pair's_order": {"agree": 1, "disagree": 0}, "mean_difference": 0.565, "mean_absolute_difference_as_percent_of_the_mean_size": 38.2, "mean_absolute_difference_in_changes_between_members_as_percent_of_their_mean_size": 8.7}, "optB88-vdW against r²SCAN+rVV10": {"on_each_member's_sign": {"agree": 2, "disagree": 0}, "on_each_pair's_order": {"agree": 1, "disagree": 0}, "mean_difference": 0.54, "mean_absolute_difference_as_percent_of_the_mean_size": 36.5, "mean_absolute_difference_in_changes_between_members_as_percent_of_their_mean_size": 6.3}}}]}